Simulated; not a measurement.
{"film": "amorphous In–Ga–Zn oxide (In:Ga:Zn = 2:3:1)", "defect": "an added H₂ molecule", "series": "H₂ molecules in amorphous In–Ga–Zn oxide (In:Ga:Zn = 2:3:1), from site to site", "method": "Plane-wave PAW DFT in our DFT code, at the one k-point (¼, ¼, ¼) and at the film's own fixed lattice. r²SCAN found the structures, with the middle of a smooth cutoff at 330 eV in the searches and then at 540 eV. HSE06, DD-PBE0 and HISS are single points at those structures, at 510 eV. DD-PBE0 has 1/ε∞ = 0.282 of exact exchange, by the film's calculated ε∞, and HISS is a double range-separated hybrid. An even number of electrons was relaxed without spin, and then tested for a lower magnetic state in r²SCAN, but in the hybrids only at saddles with a narrow gap. \"HSE06, relaxed\" is no single point, but has each structure converged again in HSE06. At each charge DFT relaxed starting structures about the site, and for a full shell that stayed there a learned potential proposed more. The lowest form at the site was taken, which needn't be the lowest in the cell. Where hops were searched, it then settled, step by step, into any lower minimum that it reaches with its electrons kept, either over less than 0.2 eV or, if that minimum is no hop away, by a way no higher than its lowest hop. Values are for the settled form unless they say otherwise. Only intact H₂ was searched, and a split pair may lie lower. Its turning is treated as a harmonic vibration, which is crude in a wide void. A hop moves an O or H by over 1.5 Å to another site, or changes what an H is bonded to. It keeps any trapped electrons at every minimum and saddle on its way, and in r²SCAN has a barrier back of at least 0.15 eV. Its barrier is r²SCAN's highest saddle over the start, with no zero-point energy or correction for images. Where it has several, those within 0.1 eV of that one were tested too, and some lower ones, as where its prefactor is large. Its rate adds the waiting time over any of them that lengthens the wait by a quarter or more in some method. An untested one may still be the slowest. A rate is along that one way, and counts no time in any minimum but the start. A hop's end may fall further. A single hop may be undone, so these aren't the activation energies of diffusion. Climbing-image nudged elastic bands (NEBs) ran towards the likeliest neighbouring minima. A saddle was sought at each hump, and any that converged was relaxed down both sides, until saddles, or NEBs with no hump, joined the two ends, or a few rounds had run. The lowest hops found are given, with each sort of end in turn. Rates are from harmonic transition-state theory with quantum modes and no thermal expansion, times Skodje and Truhlar's tunnelling factor for a parabolic barrier. A prefactor is one saddle's rate divided by exp(−barrier/kT), so it includes the zero-point energy, which the barrier leaves out. Every method's rate has r²SCAN's prefactor, in which any other mode within 15 cm⁻¹ of zero counts as 15. The modes are the whole cell's, at the lower cutoff. Structures and charges are r²SCAN's. In, Ga and Zn count as bonded to O within 2.65, 2.35 and 2.5 Å, and to H within 2.45, 2.2 and 2.25. A bond to O is broken or made if it passes that by 0.15 Å on both sides. Coordinates are in Å from the O, the vacant site, the H or the middle of two H.", "film's_making": "The film is modelled by 8 cubic, periodic and stoichiometric cells of 174 atoms, with no surface and no hydrogen of their own. A learned potential cooled each from a melt, at 10 K/ps from 1,900 to 700 K, at no pressure. r²SCAN relaxed the cells to zero pressure, though a cube keeps a shear stress of about 1 GPa, and aged them: it put a vacancy (neutral, and +2) or a proton at each O, or a hydride beside each metal atom, relaxed, undid that and relaxed again, and kept any form that was over 0.04 eV lower with no O–O or metal–metal bond. A wider search can still find lower ones. A sputtered or ALD film isn't made so, and its structure may differ.", "known_errors": "At 34 sites r²SCAN's search was repeated with twice the effort and another seed. Of their 50 lowest barriers, 37 stayed within 0.05 eV. The rest moved by a median of 24%, and three several-fold, mostly as the defect began in another form. At the full cutoff and with opposite finite differences, 12 hops' r²SCAN prefactors moved by 0.08 of a decade (root mean square; 20%), but the harmonic approximation itself wasn't tested. Converged again in cells eight times as large, in r²SCAN at the lower cutoff, 61 barriers moved by 0.10 eV (root mean square; 12% of their mean), and most where the defect rearranges the film widely. Nine more had saddles whose filled level lay over r²SCAN's conduction edge or within 0.3 eV of it, and at least four of those ionised. Even with their electrons kept at the defect, the nine fell by 25% on average (17% in HSE06 at those structures), and two by over 75%. At the same structures, 31 r²SCAN barriers differed in VASP by 0.05 eV (root mean square; 6%). Against the RPA at the same structures, 36 barriers of defects with H were on average 12% lower in r²SCAN, and 7 to 8% in HSE06 and DD-PBE0, while HISS's scattered by 12%. For 24 of bare vacancies, the root mean square difference was 5% in HSE06 and DD-PBE0, 10% in r²SCAN and 14% in HISS.", "lab_check": "We found no measured barrier or rate that is known to be this defect's, so these values are unchecked. Models of films' anneals and transistors' drift that were built on like calculations have missed their tests against measurements.", "cell": {"atoms": "In24 Ga36 Zn12 O102", "side_Å": 13.13, "film's_density_g/cm³": 5.81}, "site": "cell 6, site 112, an O that was chosen beside its cell's widest void", "charges": [{"charge": "0", "start": {"hydrogen_is": "H₂", "hydrogen": [{"nearest_O_Å": 2.419, "other_H_Å": 0.748, "Bader_charge_e": 0.04}, {"nearest_O_Å": 2.712, "other_H_Å": 0.748, "Bader_charge_e": -0.05}]}, "search": "66 relaxations at neighbouring places, 51 NEBs and 59 saddles", "hops": [{"hop": "H₂ moves to another place", "saddles_on_the_way": 1, "H_moves_Å": [5.06, 4.95], "film's_change": {"furthest_move": "O by 0.13 Å"}, "saddle": {"its_unstable_mode_moves_most": "H", "hydrogen": [{"nearest_O_Å": 2.352, "other_H_Å": 0.748, "Bader_charge_e": -0.06}, {"nearest_O_Å": 2.087, "other_H_Å": 0.748, "Bader_charge_e": 0.04}], "atoms_within_3.5_Å_of_the_moving_H_xyz": "H 0.00 0.00 0.00; H -0.51 -0.50 -0.23; O 1.15 1.98 0.52; O 1.15 -0.81 1.93; In 0.04 2.02 -1.49; Zn 0.78 1.18 2.27; O 1.18 0.60 -2.34; O -2.10 -1.84 -0.36; Zn -2.66 -0.29 -1.23; O -1.80 1.04 -2.14; Ga 2.51 -1.53 0.95; Ga 0.03 -2.18 2.42; O -1.71 -1.60 2.55", "imaginary_wavenumber_cm⁻¹": 122}, "end": {"hydrogen_is": "H₂", "hydrogen": [{"nearest_O_Å": 2.076, "other_H_Å": 0.754, "Bader_charge_e": 0.04}, {"nearest_O_Å": 2.491, "other_H_Å": 0.754, "Bader_charge_e": -0.06}]}, "end_over_the_start_eV": {"r²SCAN": 0.12, "HSE06": 0.13, "DD-PBE0": 0.12, "HISS": 0.1, "HSE06, relaxed": 0.13}, "barrier_eV": {"r²SCAN": 0.32, "HSE06": 0.34, "DD-PBE0": 0.33, "HISS": 0.29, "HSE06, relaxed": 0.35}, "barrier's_range_across_methods": {"eV": 0.06, "percent_of_their_mean": 17}, "zero-point_change_eV": 0.04, "rates": {"100 °C": {"prefactor_THz": 0.62, "log10_of_the_rate_per_second": {"r²SCAN": 7.5, "HSE06": 7.1, "DD-PBE0": 7.3, "HISS": 7.9, "HSE06, relaxed": 7.1}, "range_in_decades": 0.7, "H's_rate_over_D's": 1.2}, "250 °C": {"prefactor_THz": 0.73, "log10_of_the_rate_per_second": {"r²SCAN": 8.8, "HSE06": 8.5, "DD-PBE0": 8.7, "HISS": 9.1, "HSE06, relaxed": 8.5}, "range_in_decades": 0.5, "H's_rate_over_D's": 1.3}, "400 °C": {"prefactor_THz": 0.78, "log10_of_the_rate_per_second": {"r²SCAN": 9.5, "HSE06": 9.3, "DD-PBE0": 9.4, "HISS": 9.7, "HSE06, relaxed": 9.3}, "range_in_decades": 0.4, "H's_rate_over_D's": 1.3}}}, {"hop": "from H₂ to one H on metal and a hydroxyl", "saddles_on_the_way": 1, "H_moves_Å": [2.36, 4.28], "film's_change": {"furthest_move": "Zn by 0.85 Å", "move_over_0.5_Å": "2 Zn and 1 In", "bonds_broken": "1 In–O and 2 Zn–O", "bonds_made": "3 Zn–O"}, "saddle": {"its_unstable_mode_moves_most": "H", "hydrogen": [{"nearest_O_Å": 2.251, "its_metals": "In at 2.01 Å (4 O)", "other_H_Å": 0.943, "Bader_charge_e": -0.38}, {"nearest_O_Å": 1.316, "next_O_Å": 2.79, "between_those_O_Å": 3.25, "nearest_O's_metals": "Ga at 1.87 Å (5 O), Zn at 1.98 Å (4 O), Zn at 1.99 Å (5 O)", "other_H_Å": 0.943, "Bader_charge_e": 0.39}], "atoms_within_3.5_Å_of_the_moving_H_xyz": "H 0.00 0.00 0.00; H 0.38 0.84 0.17; O -0.72 -1.07 -0.25; Zn -1.66 -0.03 -1.63; Ga -1.15 -2.06 1.29; In 0.95 2.23 -1.17; O -0.75 1.50 -2.22; O -0.46 -0.97 2.67; O 2.34 -0.18 1.96; Zn -0.92 -2.64 -1.45; Ga 1.27 -1.55 2.53; O 0.62 -2.92 1.49; O 2.31 1.11 -2.17; O -3.32 0.30 -0.68", "imaginary_wavenumber_cm⁻¹": 696}, "end": {"hydrogen_is": "one H on metal and a hydroxyl", "hydrogen": [{"nearest_O_Å": 2.675, "its_metals": "In at 1.76 Å (4 O)", "other_H_Å": 2.343, "Bader_charge_e": -0.4}, {"nearest_O_Å": 0.967, "next_O_Å": 2.7, "between_those_O_Å": 2.82, "nearest_O's_metals": "Ga at 1.94 Å (5 O), Zn at 2.04 Å (5 O), Zn at 2.04 Å (4 O)", "other_H_Å": 2.343, "Bader_charge_e": 0.6}]}, "end_over_the_start_eV": {"r²SCAN": 0.02, "HSE06": -0.06, "DD-PBE0": -0.11, "HISS": -0.22, "HSE06, relaxed": -0.06}, "barrier_eV": {"r²SCAN": 0.56, "HSE06": 0.63, "DD-PBE0": 0.63, "HISS": 0.67, "HSE06, relaxed": 0.64}, "barrier's_range_across_methods": {"eV": 0.12, "percent_of_their_mean": 18}, "zero-point_change_eV": -0.01, "rates": {"100 °C": {"prefactor_THz": 1.6, "log10_of_the_rate_per_second": {"r²SCAN": 4.7, "HSE06": 3.6, "DD-PBE0": 3.7, "HISS": 3.1, "HSE06, relaxed": 3.5}, "range_in_decades": 1.6, "H's_rate_over_D's": 2.4}, "250 °C": {"prefactor_THz": 0.81, "log10_of_the_rate_per_second": {"r²SCAN": 6.5, "HSE06": 5.8, "DD-PBE0": 5.8, "HISS": 5.4, "HSE06, relaxed": 5.7}, "range_in_decades": 1.1, "H's_rate_over_D's": 2.2}, "400 °C": {"prefactor_THz": 0.53, "log10_of_the_rate_per_second": {"r²SCAN": 7.5, "HSE06": 7.0, "DD-PBE0": 7.0, "HISS": 6.7, "HSE06, relaxed": 6.9}, "range_in_decades": 0.9, "H's_rate_over_D's": 2.0}}}, {"hop": "from H₂ to two hydroxyls", "saddles_on_the_way": 3, "H_moves_Å": [4.62, 1.69], "film's_change": {"furthest_move": "In by 2.01 Å", "move_over_0.5_Å": "1 In, 3 O, 3 Zn and 1 Ga", "bonds_broken": "3 In–O and 3 Zn–O", "bonds_made": "2 Ga–O and 4 Zn–O"}, "saddle": {"its_unstable_mode_moves_most": "H", "hydrogen": [{"nearest_O_Å": 1.57, "its_metals": "In at 1.83 Å (4 O)", "other_H_Å": 4.535, "Bader_charge_e": -0.01}, {"nearest_O_Å": 0.972, "next_O_Å": 2.85, "between_those_O_Å": 3.03, "nearest_O's_metals": "Ga at 1.99 Å (4 O), Ga at 2.01 Å (4 O), In at 2.63 Å (6 O)", "other_H_Å": 4.535, "Bader_charge_e": 0.6}], "atoms_within_3.5_Å_of_the_moving_H_xyz": "H 0.00 0.00 0.00; O 0.74 0.59 -1.25; In -0.72 1.68 -0.07; O -2.38 1.01 -1.23; O 0.94 2.13 1.72; O -2.40 -1.80 0.73; Zn -3.06 -0.57 -0.54; Ga 1.02 0.22 -2.99; O 0.84 -0.74 2.97; Ga 2.24 -1.44 2.03", "imaginary_wavenumber_cm⁻¹": 1277}, "end": {"hydrogen_is": "two hydroxyls", "hydrogen": [{"nearest_O_Å": 0.98, "next_O_Å": 1.93, "between_those_O_Å": 2.9, "nearest_O's_metals": "Ga at 1.95 Å (5 O), Zn at 2.01 Å (4 O)", "other_H_Å": 5.169, "Bader_charge_e": 0.61}, {"nearest_O_Å": 1.002, "next_O_Å": 2.91, "between_those_O_Å": 3.07, "nearest_O's_metals": "Ga at 1.98 Å (4 O), Ga at 2.00 Å (4 O), In at 2.57 Å (6 O)", "other_H_Å": 5.169, "Bader_charge_e": 0.54}], "trapped_electrons": {"of_the_highest_filled_level": "In with 2 O has 39% (and gains 1.05 e)"}}, "end_over_the_start_eV": {"r²SCAN": -0.37, "HSE06": -0.57, "DD-PBE0": -0.59, "HISS": -0.55, "HSE06, relaxed": -0.57}, "barrier_eV": {"r²SCAN": 2.52, "HSE06": 2.61, "DD-PBE0": 2.65, "HISS": 2.81, "HSE06, relaxed": 2.58}, "barrier's_range_across_methods": {"eV": 0.29, "percent_of_their_mean": 11}, "zero-point_change_eV": 0.09, "rates": {"100 °C": {"prefactor_THz": 0.6, "log10_of_the_rate_per_second": {"HSE06": -23.5, "DD-PBE0": -24.0, "HISS": -26.2, "HSE06, relaxed": -23.1}, "range_in_decades": 3.1, "H's_rate_over_D's": 2.2}, "250 °C": {"prefactor_THz": 0.45, "log10_of_the_rate_per_second": {"HSE06": -13.5, "DD-PBE0": -13.9, "HISS": -15.4, "HSE06, relaxed": -13.2}, "range_in_decades": 2.2, "H's_rate_over_D's": 1.6}, "400 °C": {"prefactor_THz": 0.42, "log10_of_the_rate_per_second": {"HSE06": -7.9, "DD-PBE0": -8.2, "HISS": -9.4, "HSE06, relaxed": -7.7}, "range_in_decades": 1.7, "H's_rate_over_D's": 1.6}}, "notes": ["At the saddle, in r²SCAN, the highest filled level lies over the conduction edge or within 0.3 eV of it, so in a larger cell the band may take its electrons."]}], "notes": ["It also shifts to and from a neighbouring place, over less than 0.2 eV and with too low a barrier back to count as a hop."]}], "note_on_the_runs": "A run of rough relaxations has up to four, with the time of all and the steps of the longest.", "run_times": ["rough r²SCAN relaxations of a search, in our DFT code, 18 runs (176 atoms): 256 to 3,278 s each on 4 vCPUs (AMD EPYC, Intel Xeon).", "rough r²SCAN bands, with their saddles and descents, in our DFT code, 18 runs (176 atoms): 588 to 2,872 s each on 8 vCPUs (AMD EPYC, Intel Xeon).", "rough r²SCAN bands, with their saddles and descents, in our DFT code, 33 runs (176 atoms): 279 to 8,204 s each on 4 vCPUs (AMD EPYC, Intel Xeon).", "r²SCAN saddle search and single point, in our DFT code, 3 runs (176 atoms): 244 to 370 s each on 8 vCPUs (AMD EPYC, Intel Xeon).", "single points in HSE06, DD-PBE0, HISS, with the search for lower states, in our DFT code, 6 runs (176 atoms): 797 to 6,447 s each on 16 vCPUs (AMD EPYC, Intel Xeon).", "HSE06 saddle search and single point, in our DFT code, 3 runs (176 atoms): 1,158 to 1,767 s each on 16 vCPUs (AMD EPYC, Intel Xeon).", "r²SCAN relaxation and single point, in our DFT code, 3 runs (176 atoms): 188 to 231 s each on 8 vCPUs (AMD EPYC).", "HSE06 relaxation and single point, in our DFT code, 3 runs (176 atoms): 445 to 1,319 s each on 16 vCPUs (AMD EPYC, Intel Xeon).", "the whole cell's rough r²SCAN force constants, by finite differences, in our DFT code, 4 runs (176 atoms): 3,692 to 12,759 s each on 16 vCPUs (AMD EPYC, Intel Xeon)."]}